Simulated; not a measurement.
{"formula": "TlEu2Se3", "space_group": "Immm", "property": "plasma frequency and Fermi velocity", "method": {"name": "r²SCAN+rVV10", "program": "The DFT code and BoltzTraP2 26.3.1", "known_error": "In our tests on 28 metals, its plasma frequencies missed the measured ones by 13% in the median and were mostly too high, most of all in the magnets Fe and FeSn, at 1.7 and 2.6 times the measured."}, "notes": ["BoltzTraP2 interpolated the bands from 484 irreducible k-points. The sums over the Fermi surface are at 300 K, without spin–orbit coupling. The plasma frequency is Drude's, unscreened. All electrons are taken to have one mean free path λ, which isn't calculated. Correlations that make electrons heavier are left out.", "These are the figures of the magnetic order that is given, and can change much with that order.", "The remaining notes are on the crystal's structure and ground state.", "r²SCAN puts Eu's filled 4f levels too high, which narrows the gap of a compound of divalent Eu or closes it, and its volume can be 5% too small."], "caution": "Some of these results are doubtful; see the notes after them.", "structure": {"cell": {"a": 4.326, "b": 6.03, "c": 13.277}, "sites": [["Tl", "2a", 0, 0, 0], ["Eu", "4i", 0, 0, 0.3359], ["Se", "2d", 0.5, 0, 0.5], ["Se", "4j", 0.5, 0, 0.1831]], "relaxed_in": "r²SCAN+rVV10", "starting_structure": "a guess, made by putting other elements into another crystal's structure, and relaxing or resizing it with learned potentials"}, "values": {"plasma_frequency_eV": 2.32, "rms_fermi_velocity_1e5_m_per_s": 2.31, "resistivity_times_mean_free_path_1e-16_ohm_m2": 31.5, "lowest_plasma_frequency_eV": 0.63, "highest_plasma_frequency_eV": 3.81, "resistivity_times_mean_free_path_along_best_axis_1e-16_ohm_m2": 14.8, "resistivity_times_mean_free_path_along_worst_axis_1e-16_ohm_m2": 149, "spin_polarisation_of_current_percent": -13}, "ground_state": {"method": "r²SCAN+rVV10", "program": "dft", "energy_above_hull_meV_per_atom": 5, "magnetic_order": "ferromagnetic", "kind_of_order_is_decided_in_this_method": false}, "notes_on_the_results": {"notes": ["The plasma frequency is 3.81 eV along b, 1.10 along a and 0.63 along c, with a root mean square of 2.32.", "The resistivity times λ is 14.8 × 10⁻¹⁶ Ω m² along b, 47.3 along a and 149 along c, with a harmonic mean of 31.5.", "The mean plasma frequency is 1.53 eV for the majority spin and 1.74 eV for the minority spin, which add in squares. In these sums the two spins have 1.03 and 0.07 states per eV and atom, with root-mean-square velocities of 1.58 and 6.83 × 10⁵ m/s. With one relaxation time, the current's spin polarisation is 13%, in favour of the minority spin.", "Its free electrons move almost only along one direction. Such a metal often opens a gap by a Peierls distortion, which needs a larger cell or less symmetry than the relaxation allows.", "The remaining notes are on the crystal's structure and ground state.", "The magnetic order is undecided, since the lowest states are too close to rank with confidence.", "r²SCAN+rVV10 can choose the wrong magnetic order in a metal."]}, "run_times": {"this_property": ["r²SCAN+rVV10 single point with band energies, 5 runs (6 atoms, 576 k-points, spin-polarised): from 55 s (bands at 93 k-points) to 1.7 min (bands at 484 k-points) on 16 vCPUs (Intel Xeon), summing to 6.8 min.", "BoltzTraP2, band interpolation and Boltzmann transport, 3 runs (6 atoms, 14 bands): from 10 s (93 irreducible k-points) to 12 s (484 irreducible k-points) on 4 vCPUs (AMD EPYC), summing to 33 s.", "Together these used 1.9 vCPU-hours."]}}